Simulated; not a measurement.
{"formula": "Y2Mn3Ge5", "space_group": "Ibam", "property": "orbital make-up of the electronic states", "method": {"name": "r²SCAN, with Löwdin's projections of the states", "program": "our DFT code", "known_error": "In our tests on 61 crystals, our DFT code and VASP agreed within 0.05 eV on a centre and 1 point on a share nine times in ten, but another choice of orbitals often changes a share by 10 to 60% of itself, and typically moves a centre by 0.1 eV, or by 0.3 for an early metal's d and 0.7 for a metal's p."}, "notes": ["Our DFT code projects the states on free atoms' orbitals, made orthogonal by Löwdin's method, and our own script averages over energy, so counts and shares are approximate.", "A shell's centre is the mean energy of the middle 80% of its filled states, over all its element's atoms, and its marks are the means around their 10% and 90% points. Its count includes its share of the bonds, so a formally empty shell has one too.", "Energies are from the Fermi level, and states are counted down to −12 eV, or −17 for Y 4d, Ge 4s and Ge 4p. A shell may have gaps between its marks, so its centre is a mean and needn't be a level. Weight in a distant band can pull a mark far out, and the centre too.", "Densities of states are of both spins, and are converged to about 5%, except beside narrow peaks and in dips. Those at the Fermi level are averaged over about 0.1 eV, so beside a steep edge they take in its tail.", "The rest of the states lies in shells that aren't named, such as most elements' outer s, or in no orbital, as between the atoms. Most metals' empty p shells aren't projected on, so their neighbours' counts and shares take in part of that weight.", "The d shell of Y is wide enough to take in part of the neighbours' states, so its weight in the filled states and at the Fermi level can be too high.", "The remaining notes are on the crystal's structure and ground state.", "r²SCAN can give a metal moments that are too large, or that the real one lacks, and can choose the wrong order."], "caution": "The crystal's structure or ground state is in some doubt; see the notes after the results.", "structure": {"cell": {"a": 9.967, "b": 12.297, "c": 5.81}, "sites": [["Y", "8j", 0.2351, 0.3637, 0], ["Mn", "4a", 0, 0, 0.25], ["Mn", "8j", 0.0846, 0.6451, 0], ["Ge", "4b", 0.5, 0, 0.25], ["Ge", "8g", 0, 0.2103, 0.25], ["Ge", "8j", 0.1834, 0.0956, 0]], "relaxed_in": "r²SCAN", "starting_structure": "a guess, made by putting other elements into another crystal's structure, and relaxing or resizing it with learned potentials"}, "values": {"filled_shells": {"Y 4d": {"electrons_per_atom": 2.2, "centre_eV": -2.9, "lower_mark_eV": -8.5, "upper_mark_eV": -0.4}, "Mn 3d": {"electrons_per_atom": 5.8, "centre_eV": -2.72, "lower_mark_eV": -4.4, "upper_mark_eV": -0.8}, "Ge 4s": {"electrons_per_atom": 1.4, "centre_eV": -9.09, "lower_mark_eV": -11.6, "upper_mark_eV": -4.6}, "Ge 4p": {"electrons_per_atom": 3.0, "centre_eV": -3.5, "lower_mark_eV": -7.3, "upper_mark_eV": -1.1}}, "states_at_the_fermi_level_per_eV_per_atom": 0.47, "mean_states_per_eV_per_atom_in_ranges_from_the_fermi_level": {"−1.5 to 0 eV": 0.49, "−0.3 to 0 eV": 0.45, "0 to 0.3 eV": 0.57, "0 to 1.5 eV": 0.6}, "shares_at_the_fermi_level_percent": {"Mn 3d": 49, "Y 4d": 22, "Ge 4p": 18, "Ge 4s": 3, "the rest": 7}, "states_at_the_fermi_level_per_eV_per_atom_of_its_element": {"Y 4d": 0.53, "Mn 3d": 0.78, "Ge 4s": 0.028, "Ge 4p": 0.17}}, "ground_state": {"method": "r²SCAN", "program": "our DFT code", "energy_above_hull_meV_per_atom": 92, "magnetic_order": "antiferromagnetic", "kind_of_order_is_decided_in_this_method": false}, "notes_on_the_results": {"notes": ["Within 1.5 eV of the Fermi level the density of states, per eV and atom and averaged over about 0.1 eV, is highest (0.75) at +1.20 eV. Within 1.5 eV of the Fermi level it is lowest (0.43) at −0.10 eV.", "The remaining notes are on the crystal's structure and ground state.", "The magnetic order is undecided, since the lowest states are too close to rank with confidence.", "In its magnetic order, a distortion strains the crystal by up to 0.8% and shifts atoms by up to 0.08 Å, which is averaged out in the structure that is given."]}, "run_times": {"this_property": ["Our DFT code, r²SCAN single point with density of states (40 atoms, 100 k-points, 567-point k-mesh for the density of states, spin-polarised): 22 min on 16 vCPUs (Intel Xeon)."]}}